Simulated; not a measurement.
{"formula": "LiZnGaF6", "space_group": "P4_2nm", "property": "Bader charges", "method": {"name": "r²SCAN, with Bader's analysis of the density", "program": "our DFT code", "known_error": "In our tests on over 100 crystals, our DFT code's and VASP's mean charges of an element differed by 0.01 e in the median, and by about 0.3 e at most, in perchlorates, where our DFT code's match a calculation with all the electrons."}, "notes": ["A Bader charge is not an oxidation state: in a salt it's usually smaller, and in an alloy it also counts how the atoms share the space.", "Our own script averages the atoms' charges, and gives any maximum of the density on a bond between two like atoms of a non-metal or metalloid to those atoms.", "The remaining notes are on the crystal's structure and ground state.", "The gap of a halide in r²SCAN is typically 25 to 35% too narrow, by our tests."], "structure": {"cell": {"a": 4.624, "c": 9.029}, "sites": [["Li", "2a", 0, 0, 0], ["Zn", "2a", 0, 0, 0.33], ["Ga", "2a", 0, 0, 0.6658], ["F", "4c", 0.1923, 0.1923, 0.8229], ["F", "4c", 0.193, 0.193, 0.5086], ["F", "4c", 0.2096, 0.2096, 0.1653]], "relaxed_in": "r²SCAN", "starting_structure": "a guess, made by putting other elements into another crystal's structure, and relaxing or resizing it with learned potentials"}, "values": {"mean_charges_e": {"Li": 0.92, "Zn": 1.54, "Ga": 2.21, "F": -0.78}, "mean_basin_volumes_Å3": {"Li": 3.0, "Zn": 8.5, "Ga": 6.5, "F": 13.1}}, "ground_state": {"method": "r²SCAN", "program": "our DFT code", "energy_above_hull_meV_per_atom": 0, "magnetic_order": "none"}, "run_times": {"this_property": ["Our DFT code, r²SCAN single point with Bader charges (18 atoms, 192 k-points): 30 s on 4 vCPUs (Intel Xeon)."]}}